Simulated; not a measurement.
{"property": "nucleation of a metal on a surface: a small cluster, flat against heaped", "metal": "Ru", "atoms": 5, "substrate": "hydroxylated monoclinic HfO₂(-111), with 2.3 terminal OH and 2.3 bridging OH per nm²", "series": ["Ru clusters on hydroxylated monoclinic HfO₂(-111), with 2.3 terminal OH and 2.3 bridging OH per nm², by the number of atoms", "Clusters of 5 atoms on hydroxylated monoclinic HfO₂(-111), with 2.3 terminal OH and 2.3 bridging OH per nm², by the metal", "Clusters of 5 Ru atoms, by the substrate"], "slab": "The slab was cut from the bulk crystal, with 3 trilayers, of which the lowest is held. Water was split on it, at places that were sought with the learned potential PET-MAD and ranked in r²SCAN+rVV10. Its back has the same ending, which is held too. Its cell has 126 atoms. A terminal OH can lean over to bridge two Hf at almost no change of energy, so an adsorbate can move it. On the like face of ZrO₂ every OH is bridging.", "method": "Plane-wave PAW DFT, with a dipole correction, a 2×2 k-mesh and 0.03 eV of Gaussian smearing, from which the energies are extrapolated to none. r²SCAN+rVV10 (cutoff 570 eV) chose the structures. PBEsol (510 eV) and rev-vdW-DF2 (510 eV) relaxed those again wherever they give a value, with no wider search. All are on r²SCAN+rVV10's lattice. In the DFT code each final energy had a search for lower electronic states with collinear spins, which doesn't try every magnetic order. There is no spin–orbit, zero-point or thermal term, and no vibrations were calculated. The free atom is in each method's lowest state, which needn't be the real atom's.", "search": "The learned potentials PET-MAD-S v1.6.0 and PET-OMat-S v1.0.0 (with D3) and a third one relaxed 470 random, grown and altered starts, and any that split or came within 4.3 Å of its periodic image was dropped. r²SCAN+rVV10 at 450 eV on a 1×1 k-mesh shifted off Γ began to relax 26 of their low structures, and went on with 9, of which 3 had the full settings. A potential also chose some of the relaxations' steps, but every structure here ends on DFT's own forces (at most 0.06 eV/Å, or 0.08 in the other relaxed methods).", "definitions": "A cluster is heaped if an atom sits on top of others, or stands over 1.2 Å above one and clearly further from the slab, so an upright one counts. Any other is called flat, and can be tilted, puckered or even three-dimensional. Either may be a saddle. One under which a bond of the slab has parted counts apart, as reacted. Reactions, alloying and defects weren't searched for. But for their difference, the energies are of the lower of flat and heaped, and a positive binding is a gain.", "known_errors": "This method missed our own marks against measurements. In r²SCAN+rVV10, dimers' binding on metals had a median error of 47% (0.09 eV; always guessing the measured median gives 34%), too strong in 6 of 14, with the right sign in 10 of 11 changes over 0.1 eV. Lone atoms' binding, nearly all on metals, had a median error of 26% (0.53 eV; always guessing the measured median gives 15%), too strong in 21 of 26, with the right sign in 48 of 62 changes over 0.1 eV. Whether the flat cluster of six is the lower gave the observed wetting in 50 of 59 pairs, and wrongly said 'wets' in 9 and 'does not wet' in 0, while guessing that metals alone are wetted gets 50. No nitride, silica or passivated face was among these. A search of twice the effort from another seed, on 25 random pairs of this sort, ended over 0.1 eV lower for 8 of 129 structures and as much higher for 1 (by at most 1.2 eV, or 11% of that one's binding against free atoms). It found 6 forms that the first hadn't, and missed 3. With a denser mesh (and a metal one layer thicker) or a wider sheet, the binding per atom of 12 clusters of four against free atoms moved by at most 0.09 eV (2%). Heaped less flat moved by at most 0.11 eV (10% of its mean size), but for one case whose new search missed the lowest heap, by 2.0 eV.", "doubts": ["Some of these results are doubtful; see the notes after them."], "note": "Its flat form's atoms differ in height by 0.9 Å, so that form isn't a level layer.", "energies_eV": {"heaped less flat, for the whole cluster (positive if flat is lower)": {"r²SCAN+rVV10": -0.89, "PBEsol": -0.82, "rev-vdW-DF2": -0.94}, "binding per atom, against lone adatoms": {"r²SCAN+rVV10": 1.28, "PBEsol": 1.75, "rev-vdW-DF2": 1.66}, "binding of the last atom, against a lone adatom": {"r²SCAN+rVV10": 2.13, "PBEsol": 2.89, "rev-vdW-DF2": 2.75}, "energy per atom over the bulk metal": {"r²SCAN+rVV10": 2.67, "PBEsol": 2.82, "rev-vdW-DF2": 2.66}, "binding per atom, against free atoms": {"r²SCAN+rVV10": 4.0, "PBEsol": 4.95, "rev-vdW-DF2": 4.5}, "binding against two clusters, of 3 and 2 atoms": {"r²SCAN+rVV10": 3.44, "PBEsol": 4.48, "rev-vdW-DF2": 4.23}}, "agreement_on_the_sign": {"heaped less flat, for the whole cluster (positive if flat is lower)": "all 3 methods agree", "binding per atom, against lone adatoms": "all 3 methods agree"}, "reacted_over_the_lowest_intact_in_r²SCAN+rVV10_eV": -0.53, "structures_in_r²SCAN+rVV10": {"surface_cell_ang": [[11.87, 0.0], [-4.94, 11.03]], "flat": {"shape": "three-dimensional", "raised_atoms": 0, "distances_between_neighbours_ang": [2.27, 2.3, 2.31, 2.32, 2.37, 2.58, 3.21], "each_atom's_nearest_in_the_slab_ang": ["O 2.14", "O 2.06, O 2.15", "O 2.10", "O 2.43", "O 2.09"], "heights_over_the_clean_slab's_highest_atom_but_H_ang": [0.6, 0.53, 0.9, 1.13, 0.26], "largest_move_of_a_slab_atom_but_H_ang": 1.04, "bader_charge_e": 0.28, "atoms'_Hirshfeld_moments_muB": [-1.1, 0.1, 0.6, 1.4, 0.9], "moment_of_the_cell_muB": 2.0, "highest_filled_and_lowest_empty_level_on_the_mesh_from_the_vacuum_eV": [-4.31, -3.6], "binding_within_the_cluster_lifted_off_and_frozen_eV": 13.37, "binding_of_that_frozen_cluster_to_the_slab_eV": 5.74, "distance_to_its_periodic_image_ang": 7.6, "atoms_from_its_middle_ang": ["Ru -1.62 -1.35 -0.08", "Ru -1.82 0.95 -0.15", "Ru 0.65 -1.23 0.22", "Ru 0.36 1.11 0.45", "Ru 2.43 0.52 -0.42"], "nearest_slab_atoms_ang": ["O -1.76 1.56 -2.12", "O 3.69 1.61 -1.69", "O 1.70 -2.85 -0.60", "O -2.67 -2.33 -1.67", "O -3.60 2.09 -0.57", "O 0.74 2.79 -1.27", "H 2.60 -2.89 -0.24", "Hf -1.30 -0.55 -2.57", "Hf 1.85 1.61 -2.89", "H -4.25 2.32 0.10", "H 1.30 3.56 -0.92", "Hf 1.74 -1.73 -2.50", "O -0.23 -2.40 -2.59", "Hf 4.73 -0.33 -2.30", "H 0.75 -4.18 -0.87", "O 0.57 0.06 -2.95", "O 3.04 -0.19 -3.52", "H -4.89 -0.67 -0.64", "Hf -3.88 1.90 -2.67"]}, "heaped": {"shape": "three-dimensional", "raised_atoms": 1, "distances_between_neighbours_ang": [2.26, 2.3, 2.37, 2.39, 2.46, 2.46, 2.46, 2.72, 3.27], "each_atom's_nearest_in_the_slab_ang": ["O 2.10", "O 2.22", "O 2.07, O 2.19", "O 2.15", "O 4.09"], "heights_over_the_clean_slab's_highest_atom_but_H_ang": [0.98, 0.87, 0.39, 0.75, 2.52], "largest_move_of_a_slab_atom_but_H_ang": 1.83, "bader_charge_e": 0.28, "atoms'_Hirshfeld_moments_muB": [1.1, 0.7, -0.1, 0.7, 1.5], "moment_of_the_cell_muB": 4.0, "highest_filled_and_lowest_empty_level_on_the_mesh_from_the_vacuum_eV": [-3.62, -3.19], "binding_within_the_cluster_lifted_off_and_frozen_eV": 14.13, "binding_of_that_frozen_cluster_to_the_slab_eV": 5.88, "distance_to_its_periodic_image_ang": 9.1, "atoms_from_its_middle_ang": ["Ru 1.25 -1.21 -0.12", "Ru 1.25 1.05 -0.23", "Ru -1.07 1.15 -0.71", "Ru -1.04 -1.28 -0.35", "Ru -0.40 0.30 1.42"], "nearest_slab_atoms_ang": ["O -2.19 2.80 -1.26", "O 2.66 -2.47 -1.03", "O -1.59 -2.37 -2.12", "O -0.64 1.48 -2.83", "O 2.01 2.55 -1.68", "Hf -0.22 -0.59 -2.80", "H 3.53 -2.53 -0.61", "H -2.69 3.37 -0.67", "H 2.54 3.34 -1.32", "H -3.78 -0.61 -1.19", "Hf -2.73 1.87 -3.12", "O 1.79 -0.01 -3.08", "O 0.87 -2.45 -3.01", "H 1.82 -4.19 -1.27", "Hf 0.22 3.40 -2.74"]}, "reacted": {"shape": "three-dimensional", "distances_between_neighbours_ang": [2.34, 2.35, 2.39, 2.4, 2.42, 2.45, 2.52, 2.6], "each_atom's_nearest_in_the_slab_ang": ["O 2.23, H 2.45", "O 2.18, O 2.23", "O 2.08, O 2.19", "Hf 4.24", "O 2.17"], "heights_over_the_clean_slab's_highest_atom_but_H_ang": [0.39, 0.0, 0.37, 2.12, 0.46], "slab_bonds_parted": {"Hf–O": 1}, "largest_move_of_a_slab_atom_but_H_ang": 2.96, "bader_charge_e": 0.29, "atoms'_Hirshfeld_moments_muB": [0.8, 0.0, 0.1, 1.3, -0.3], "moment_of_the_cell_muB": 2.0, "highest_filled_and_lowest_empty_level_on_the_mesh_from_the_vacuum_eV": [-4.07, -3.33], "distance_to_its_periodic_image_ang": 9.0, "atoms_from_its_middle_ang": ["Ru -1.23 -1.14 -0.28", "Ru -1.03 1.24 -0.67", "Ru 1.16 -1.25 -0.30", "Ru -0.15 0.01 1.45", "Ru 1.25 1.14 -0.20"], "nearest_slab_atoms_ang": ["O 2.29 -3.00 -0.29", "O 1.92 2.53 -1.72", "O -1.23 0.90 -2.82", "O 2.10 -1.42 -2.27", "O -1.02 3.40 -1.23", "O -1.96 -1.57 -2.35", "H -1.02 -3.54 -0.74", "Hf 0.02 -0.94 -2.68", "H 2.22 -3.62 0.44", "Hf 2.99 0.54 -2.31", "Hf 0.14 2.46 -2.94", "H -0.47 4.15 -0.82", "O -3.54 2.26 -1.96", "Hf -3.20 0.23 -2.55", "O -1.64 -4.08 -1.26", "Hf 2.44 -3.49 -2.40", "O 1.23 0.69 -3.51"]}}, "lone_adatom": {"binding_against_the_free_atom_eV": {"r²SCAN+rVV10": 2.72, "PBEsol": 3.2, "rev-vdW-DF2": 2.85}, "in_r²SCAN+rVV10": {"each_atom's_nearest_in_the_slab_ang": ["O 2.05, O 2.07"], "heights_over_the_clean_slab's_highest_atom_but_H_ang": [0.12], "largest_move_of_a_slab_atom_but_H_ang": 0.99, "bader_charge_e": 0.21, "atoms'_Hirshfeld_moments_muB": [1.9], "moment_of_the_cell_muB": 2.0, "highest_filled_and_lowest_empty_level_on_the_mesh_from_the_vacuum_eV": [-4.66, -2.92]}}, "free_atom's_unpaired_electrons": {"r²SCAN+rVV10": 4.0, "PBEsol": 4.0, "rev-vdW-DF2": 4.0, "HSE06+D3(BJ)": 4.0}, "bulk_metal_cohesive_energy_eV": {"r²SCAN+rVV10": 6.67, "PBEsol": 7.77, "rev-vdW-DF2": 7.16}, "clean_slab_in_r²SCAN+rVV10": {"band_edges_from_the_vacuum_on_a_2x2_mesh_through_Gamma_eV": [-7.01, -2.15]}, "other_runs": "Those of the lone adatom, the clean slab and the other references are in this pair's record of two atoms, and each smaller cluster's in its own.", "notes_on_the_results": {"doubts": ["The lone adatom is only metastable. A separate search found one that stretches or opens a bond of the surface, and is more strongly bound by 0.51 eV in PBEsol (14% of its binding), 0.48 eV in rev-vdW-DF2 (14% of its binding) and 0.47 eV in r²SCAN+rVV10 (15% of its binding).", "With 2, 3, 4 and 5 Ru a reacted structure lies lower in r²SCAN+rVV10, so the intact ones that the energies use are only metastable."]}, "run_times": ["relaxations with a learned potential, and not DFT, 5 runs (131 atoms): 2 to 33 s each on one shared H100.", "search for a cluster's structures on the learned potential PET-MAD-S v1.6.0 (131 atoms): 1,006 s on 8 vCPUs (AMD EPYC).", "search for a cluster's structures on the learned potential PET-OMat-S v1.0.0 (131 atoms): 734 s on 8 vCPUs (AMD EPYC).", "r²SCAN+rVV10 points of a first look at a cluster, in the DFT code, 4 runs (131 atoms): 329 to 1,574 s each on 16 vCPUs (AMD EPYC, Intel Xeon).", "r²SCAN+rVV10 points of a first look at a cluster (first steps chosen on PET-MAD-S v1.6.0, corrected to them), in the DFT code, 4 runs (131 atoms): 702 to 1,704 s each on 8 vCPUs (AMD EPYC, Intel Xeon).", "r²SCAN+rVV10 points of a first look at a cluster, in the DFT code, 11 runs (131 atoms): 597 to 1,533 s each on 8 vCPUs (AMD EPYC, Intel Xeon).", "r²SCAN+rVV10 points of a first look at a cluster (first steps chosen on PET-OMat-S v1.0.0, corrected to them), in the DFT code, 4 runs (131 atoms): 539 to 1,050 s each on 8 vCPUs (AMD EPYC, Intel Xeon).", "r²SCAN+rVV10 points of a first look at a cluster (first steps chosen on PET-OMat-S v1.0.0, corrected to them), in the DFT code, 2 runs (131 atoms): 434 to 2,207 s each on 16 vCPUs (AMD EPYC, Intel Xeon).", "r²SCAN+rVV10 points of a first look at a cluster (first steps chosen on PET-MAD-S v1.6.0, corrected to them), in the DFT code (131 atoms): 460 s on 16 vCPUs (AMD EPYC).", "r²SCAN+rVV10 points that relax a cluster, in the DFT code, 3 runs (131 atoms): 442 to 1,645 s each on 8 vCPUs (AMD EPYC).", "r²SCAN+rVV10 points that relax a cluster (first steps chosen on PET-OMat-S v1.0.0, corrected to them), in the DFT code, 3 runs (131 atoms): 999 to 1,608 s each on 8 vCPUs (AMD EPYC).", "r²SCAN+rVV10 points that relax a cluster (first steps chosen on PET-MAD-S v1.6.0, corrected to them), in the DFT code, 3 runs (131 atoms): 433 to 948 s each on 8 vCPUs (AMD EPYC).", "r²SCAN+rVV10 points that relax a cluster, with the search for lower states, in the DFT code, 2 runs (131 atoms): 1,786 to 4,287 s each on 16 vCPUs (Intel Xeon).", "r²SCAN+rVV10 points that relax a cluster, with the search for lower states (first steps chosen on PET-MAD-S v1.6.0, corrected to them), in the DFT code (131 atoms): 4,358 s on 16 vCPUs (Intel Xeon).", "PBEsol points that relax a cluster, with the search for lower states, in the DFT code (131 atoms): 2,212 s on 16 vCPUs (AMD EPYC 9755).", "rev-vdW-DF2 points that relax a cluster, with the search for lower states, in the DFT code (131 atoms): 2,147 s on 16 vCPUs (AMD EPYC 9755).", "r²SCAN+rVV10 single points of a cluster lifted off its slab, with the search for lower states, in the DFT code, 2 runs (5 atoms): 378 to 430 s each on 8 vCPUs (AMD EPYC).", "PBEsol points that relax a cluster, with the search for lower states (first steps chosen on PET-MAD-S v1.6.0, corrected to them), in the DFT code (131 atoms): 3,762 s on 16 vCPUs (AMD EPYC 9755).", "rev-vdW-DF2 points that relax a cluster, with the search for lower states (first steps chosen on PET-MAD-S v1.6.0, corrected to them), in the DFT code (131 atoms): 5,239 s on 16 vCPUs (AMD EPYC 9755)."]}